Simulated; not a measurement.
{"property": "nucleation of a metal on a surface: a small cluster, flat against heaped", "metal": "Re", "atoms": 2, "substrate": "Ta(110)", "series": ["Re clusters on Ta(110), by the number of atoms", "Clusters of 2 atoms on Ta(110), by the metal", "Clusters of 2 Re atoms, by the substrate"], "slab": "The slab was cut from the bulk crystal, and its lowest 48 atoms are held. Its cell has 96 atoms.", "method": "Plane-wave PAW DFT, with a dipole correction, a 3×3 k-mesh and 0.15 eV of Gaussian smearing, from which the energies are extrapolated to none. r²SCAN+rVV10 (cutoff 450 eV) chose the structures. RPBE (420 eV) and PBEsol (420 eV) relaxed those again wherever they give a value, with no wider search. Each of these has its own lattice constant. In the DFT code each final energy had a search for lower electronic states with collinear spins, which doesn't try every magnetic order. There is no spin–orbit, zero-point or thermal term, and no vibrations were calculated. The free atom is in each method's lowest state, which needn't be the real atom's.", "search": "The learned potentials PET-MAD-S v1.6.0 and PET-OMat-S v1.0.0 (with D3) relaxed 200 random, grown and altered starts, and any that split or came within 4.3 Å of its periodic image was dropped. r²SCAN+rVV10 at 450 eV on a 2×2 k-mesh shifted off Γ began to relax 4 of their low structures, and went on with 2, of which 2 had the full settings. A potential also chose some of the relaxations' steps, but every structure here ends on DFT's own forces (at most 0.06 eV/Å, or 0.08 in the other relaxed methods).", "definitions": "A cluster is heaped if an atom sits on top of others, or stands over 1.2 Å above one and clearly further from the slab, so an upright one counts. Any other is called flat, and can be tilted, puckered or even three-dimensional. Either may be a saddle. One under which a bond of the slab has parted counts apart, as reacted. Reactions, alloying and defects weren't searched for. But for their difference, the energies are of the lower of flat and heaped, and a positive binding is a gain.", "known_errors": "This method missed our own marks against measurements. In r²SCAN+rVV10, dimers' binding on metals had a median error of 47% (0.09 eV; always guessing the measured median gives 34%), too strong in 6 of 14, with the right sign in 10 of 11 changes over 0.1 eV. Lone atoms' binding, nearly all on metals, had a median error of 26% (0.53 eV; always guessing the measured median gives 15%), too strong in 21 of 26, with the right sign in 48 of 62 changes over 0.1 eV. Whether the flat cluster of six is the lower gave the observed wetting in 50 of 59 pairs, and wrongly said 'wets' in 9 and 'does not wet' in 0, while guessing that metals alone are wetted gets 50. No nitride, silica or passivated face was among these. A search of twice the effort from another seed, on 25 random pairs of this sort, ended over 0.1 eV lower for 8 of 129 structures and as much higher for 1 (by at most 1.2 eV, or 11% of that one's binding against free atoms). It found 6 forms that the first hadn't, and missed 3. With a denser mesh (and a metal one layer thicker) or a wider sheet, the binding per atom of 12 clusters of four against free atoms moved by at most 0.09 eV (2%). Heaped less flat moved by at most 0.11 eV (10% of its mean size), but for one case whose new search missed the lowest heap, by 2.0 eV.", "energies_eV": {"binding per atom, against lone adatoms": {"r²SCAN+rVV10": -0.07, "RPBE": -0.09, "PBEsol": 0.0}, "binding of the last atom, against a lone adatom": {"r²SCAN+rVV10": -0.14, "RPBE": -0.18, "PBEsol": -0.01}, "energy per atom over the bulk metal": {"r²SCAN+rVV10": 1.03, "RPBE": 0.82, "PBEsol": 1.18}, "binding per atom, against free atoms": {"r²SCAN+rVV10": 6.93, "RPBE": 6.22, "PBEsol": 7.61}}, "agreement_on_the_sign": {"binding per atom, against lone adatoms": "too close to tell, as a value is within 0.04 eV of zero"}, "forms_not_found": {"heaped": "The potentials' search gave no heaped structure, so DFT tried none."}, "structures_in_r²SCAN+rVV10": {"surface_cell_ang": [[11.41, -8.07], [7.61, 10.76]], "flat": {"shape": "a line", "raised_atoms": 0, "distances_between_neighbours_ang": [2.55], "each_atom's_nearest_in_the_slab_ang": ["Ta 2.41, Ta 2.52", "Ta 2.41, Ta 2.52"], "heights_over_the_clean_slab's_highest_atom_but_H_ang": [1.81, 1.81], "largest_move_of_a_slab_atom_but_H_ang": 0.12, "bader_charge_e": -1.58, "atoms'_Hirshfeld_moments_muB": [0.0, 0.0], "moment_of_the_cell_muB": 0.0, "work_function_eV": 4.7, "binding_within_the_cluster_lifted_off_and_frozen_eV": 1.84, "binding_of_that_frozen_cluster_to_the_slab_eV": 12.02, "distance_to_its_periodic_image_ang": 11.9, "atoms_from_its_middle_ang": ["Re 1.27 -0.04 0.00", "Re -1.27 0.04 0.00"], "nearest_slab_atoms_ang": ["Ta -0.46 1.42 -1.81", "Ta 0.46 -1.42 -1.81", "Ta -2.35 -1.36 -1.80", "Ta 2.35 1.36 -1.80", "Ta -3.35 1.33 -1.70", "Ta 3.35 -1.33 -1.70"]}}, "lone_adatom": {"binding_against_the_free_atom_eV": {"r²SCAN+rVV10": 7.0, "RPBE": 6.31, "PBEsol": 7.61}, "in_r²SCAN+rVV10": {"each_atom's_nearest_in_the_slab_ang": ["Ta 2.44, Ta 2.44, Ta 2.74, Ta 2.74"], "heights_over_the_clean_slab's_highest_atom_but_H_ang": [1.64], "largest_move_of_a_slab_atom_but_H_ang": 0.14, "bader_charge_e": -1.03, "atoms'_Hirshfeld_moments_muB": [0.0], "moment_of_the_cell_muB": 0.0, "work_function_eV": 4.79}}, "free_atom's_unpaired_electrons": {"r²SCAN+rVV10": 5.0, "RPBE": 5.0, "PBEsol": 5.0}, "bulk_metal_cohesive_energy_eV": {"r²SCAN+rVV10": 7.96, "RPBE": 7.04, "PBEsol": 8.79}, "clean_slab_in_r²SCAN+rVV10": {"work_function_eV": 4.99}, "run_times": ["search for a cluster's structures on the learned potential PET-MAD-S v1.6.0, 2 runs (97 to 98 atoms): 193 to 237 s each on 8 vCPUs (AMD EPYC, Intel Xeon).", "search for a cluster's structures on the learned potential PET-OMat-S v1.0.0, 2 runs (97 to 98 atoms): 157 to 175 s each on 8 vCPUs (AMD EPYC, Intel Xeon).", "r²SCAN+rVV10 points of a first look at a cluster (first steps chosen on PET-MAD-S v1.6.0, corrected to them), in the DFT code, 3 runs (97 to 98 atoms): 494 to 1,123 s each on 32 vCPUs (AMD EPYC, AMD EPYC 9755, Intel Xeon).", "r²SCAN+rVV10 points of a first look at a cluster (first steps chosen on PET-OMat-S v1.0.0, corrected to them), in the DFT code, 3 runs (97 to 98 atoms): 420 to 818 s each on 32 vCPUs (AMD EPYC, AMD EPYC 9755, Intel Xeon).", "relaxation of a cluster on the slab, with no result as it ran out of memory: 699 s on 16 vCPUs (Intel Xeon).", "r²SCAN+rVV10 points that relax a cluster, with the search for lower states (first steps chosen on PET-MAD-S v1.6.0, corrected to them), in the DFT code, 2 runs (97 to 98 atoms): 914 to 2,236 s each on 32 vCPUs (AMD EPYC, AMD EPYC 9755).", "r²SCAN+rVV10 points that relax a cluster, with the search for lower states (first steps chosen on PET-OMat-S v1.0.0, corrected to them), in the DFT code (98 atoms): 2,057 s on 32 vCPUs (Intel Xeon).", "RPBE points that relax a cluster, with the search for lower states (first steps chosen on PET-MAD-S v1.6.0, corrected to them), in the DFT code, 2 runs (97 to 98 atoms): 355 to 1,314 s each on 32 vCPUs (AMD EPYC, Intel Xeon).", "PBEsol points that relax a cluster, with the search for lower states (first steps chosen on PET-MAD-S v1.6.0, corrected to them), in the DFT code, 2 runs (97 to 98 atoms): 438 to 636 s each on 32 vCPUs (AMD EPYC, Intel Xeon).", "r²SCAN+rVV10 single points of a cluster lifted off its slab, with the search for lower states, in the DFT code (2 atoms): 474 s on 8 vCPUs (AMD EPYC 9755).", "r²SCAN+rVV10 relaxation of a bulk metal in the DFT code, 2 runs (1 to 2 atoms): 12 to 15 s each on 8 vCPUs (AMD EPYC).", "r²SCAN+rVV10 relaxation of a clean slab (96 atoms): 1,043 s on 32 vCPUs (AMD EPYC).", "test of whether clusters break a slab's bonds, on the learned potential PET-MAD-S v1.6.0 (100 atoms): 223 s on 4 vCPUs (AMD EPYC).", "test of whether clusters break a slab's bonds, on the learned potential PET-OMat-S v1.0.0 (100 atoms): 120 s on 4 vCPUs (AMD EPYC).", "RPBE relaxation of a bulk metal in the DFT code, 2 runs (1 to 2 atoms): 8 to 9 s each on 8 vCPUs (AMD EPYC).", "RPBE relaxation of a clean slab, 2 runs (96 atoms): 118 to 890 s each on 16 vCPUs (AMD EPYC).", "PBEsol relaxation of a bulk metal in the DFT code, 2 runs (1 to 2 atoms): 8 to 9 s each on 8 vCPUs (AMD EPYC).", "PBEsol relaxation of a clean slab, 2 runs (96 atoms): 61 to 796 s each on 16 vCPUs (AMD EPYC).", "r²SCAN+rVV10 single point of a clean slab, with the search for lower states, in the DFT code (96 atoms): 1,718 s on 16 vCPUs (AMD EPYC).", "r²SCAN+rVV10 states of a free atom in the DFT code (1 atoms): 34 s on 8 vCPUs (AMD EPYC).", "RPBE single point of a clean slab, with the search for lower states, in the DFT code (96 atoms): 978 s on 16 vCPUs (AMD EPYC).", "RPBE states of a free atom in the DFT code (1 atoms): 10 s on 8 vCPUs (AMD EPYC).", "PBEsol single point of a clean slab, with the search for lower states, in the DFT code (96 atoms): 1,102 s on 16 vCPUs (AMD EPYC).", "PBEsol states of a free atom in the DFT code (1 atoms): 11 s on 8 vCPUs (AMD EPYC)."]}